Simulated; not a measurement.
{"formula": "Cs2BeBr4", "space_group": "Pnma", "property": "Bader charges", "method": {"name": "r²SCAN+rVV10, with Bader's analysis of the density", "program": "our DFT code", "known_error": "In our tests on over 100 crystals, our DFT code's and VASP's mean charges of an element differed by 0.01 e in the median, and by about 0.3 e at most, in perchlorates, where our DFT code's match a calculation with all the electrons."}, "notes": ["A Bader charge is not an oxidation state: in a salt it's usually smaller, and in an alloy it also counts how the atoms share the space.", "Our own script averages the atoms' charges, and gives any maximum of the density on a bond between two like atoms of a non-metal or metalloid to those atoms.", "The remaining notes are on the crystal's structure and ground state.", "The gap of a halide in r²SCAN+rVV10 is typically 25 to 35% too narrow, by our tests."], "structure": {"cell": {"a": 10.041, "b": 7.443, "c": 12.92}, "sites": [["Cs", "4c", 0.0285, 0.25, 0.1691], ["Cs", "4c", 0.3502, 0.25, 0.895], ["Be", "4c", 0.2529, 0.25, 0.5815], ["Br", "4c", 0.1939, 0.25, 0.4183], ["Br", "4c", 0.4706, 0.25, 0.6048], ["Br", "8d", 0.1695, 0.0095, 0.6535]], "relaxed_in": "r²SCAN+rVV10", "starting_structure": "a guess, made by putting other elements into another crystal's structure, and relaxing or resizing it with learned potentials"}, "values": {"mean_charges_e": {"Cs": 0.85, "Be": 1.69, "Br": -0.85}, "mean_basin_volumes_Å3": {"Cs": 38.4, "Be": 2.1, "Br": 40.6}}, "ground_state": {"method": "r²SCAN+rVV10", "program": "our DFT code", "energy_above_hull_meV_per_atom": 0, "magnetic_order": "none"}, "run_times": {"this_property": ["Our DFT code, r²SCAN+rVV10 single point with Bader charges (28 atoms, 54 k-points): 24 s on 16 vCPUs (Intel Xeon)."]}}